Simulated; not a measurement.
{"reaction": "Ru(PF3)4 + H2 → RuH2(PF3)4", "what": "Oxidative addition in the gas: the metal inserts into the H–H bond of H2.", "about": "One reaction of two uncharged molecules in the gas. The first is a precursor for atomic layer or chemical vapour deposition, a fragment of one or the product of its earlier exchanges, and the other a co-reactant, etchant, by-product or radical that it may meet. Such reactions run where doses overlap, and are only analogues of those on a surface. The reaction was listed by rule, so the same pair may react faster in another way, and its molecules may never have been made. Each is taken as a monomer, though some, such as BH3 and many of Al's, dimerise. Formulas show which atoms are joined, and no multiple bonds.", "method": {"program": "PySCF 2.15.1, in Gaussian basis sets with density fitting. Elements beyond Kr have scalar-relativistic core potentials, and lighter ones no relativity.", "search": "The learned potential OrbMol-v2 searched each molecule's shapes, conformers and spins. It sought the path from random guesses with the bonds half made, and by drawing the free molecules together, and followed each saddle down on both sides. Isomers of one complex are taken to interconvert freely.", "structures": "The lowest few forms of each molecule and the lowest path's saddles were relaxed in ωB97X-D3(BJ), in def2-TZVP with def2-SVP on C and H. So were that path's intermediates, and the reactants' complex and the deepest one where the potential binds them by over 34 kJ/mol, in one whole spin. That functional also gave the harmonic vibrations (by finite differences), the dipoles, the Mayer bond orders and the Hirshfeld charges, whose free atoms are spherical, spin-restricted Hartree–Fock ones. A structure that is marked as repeated is ωB97X-V's instead, as are its vibrations.", "energies": "Single points on those structures in def2-TZVPD, with no counterpoise correction. ωB97M-V is the main method, and each molecule has the spin that is lowest in it. Open shells are unrestricted, and so is a singlet saddle, pair's complex or molecule with a partly filled d shell, where ωB97X-D3(BJ) finds that lower. Those states were tested for stability only in that functional, from which the others start. The d⁰ molecules of Cr, Ru and Os were tested too, unless a doubt says otherwise, but are taken as open shells only where all four functionals prefer that by 8 kJ/mol or more, since exact exchange favours it. Other singlet molecules are restricted and untested. r²SCAN has no exact exchange, and usually puts barriers too low. Spin–orbit coupling is left out, but for the levels of free O, OH and halogen atoms, which are from separate first-order PBE0 runs in our DFT code.", "thermal_terms": "Ideal gases at 1 bar, of rigid rotors with unscaled harmonic vibrations, each in one conformer. The entropy of modes under about 100 cm⁻¹ is damped by Grimme's formula. All the methods share these terms.", "rates": "Transition-state theory from the free reactants over each saddle, with Eckart's tunnelling. That is in series with their meeting, as hard spheres 5 Å across, and with the products' parting, by detailed balance with such a meeting (or for a single product, with its falling apart at kT/h). They're forward rates, in the limit of high pressure, with any complex in a steady state. An error of 10 kJ/mol changes one eightfold at 300 °C. The shared entropies' error can be tenfold too, and isn't in the spread."}, "known_errors": ["Against measurements on small molecules, ωB97M-V missed three of our five marks. Its reaction enthalpies are off by 7 kJ/mol on average (8%) in 27 cases with no transition metal, which passed, and by 20 (24%) in 14 with one, which missed. Its 16 rates of abstraction are off threefold on average, which passed. Its 12 other rates are off twentyfold, and their changes between like cases by 106%, which missed. The worst are its only two of transition metals: Ti(NMe2)4 with NH3 is ten million times too slow, for no known reason, and Fe(CO)4 with H2, which changes spin, 20,000 times too fast. Its 20 activation energies are off by 7 kJ/mol (42%), which missed. In that order CCSD(T), which lacks that Ti case, is off by 6%, 16%, elevenfold, eightfold and 21%. Four more cases have no calculated rate. Nearly all the rates are of silanes and germanes, and none is of Mo, W, Ru, Rh or Ir, nor of an exchange between centres, a silylation, an addition to an oxo or a transfer of O.", "In 47 random cases with a rate, most of them small, a separate search from other random starts gave one over ten times higher in 1 (2%), by 300,000 times, and over ten times lower in 2.", "DFT refines only the potential's lowest saddle for a stage, unless that fails. "], "molecules": {"Ru(PF3)4": {"spin": "singlet", "charges_e": ["Ru -0.05"], "dipole_D": 1.68, "symmetry_number": 2}, "H2": {"spin": "singlet", "reacting_bonds": ["H–H 0.76 Å, order 1.00"], "dipole_D": 0.0, "symmetry_number": 2}, "RuH2(PF3)4": {"spin": "singlet", "reacting_bonds": ["Ru–H 1.63 Å, order 0.80"], "charges_e": ["Ru -0.03"], "dipole_D": 0.09, "symmetry_number": 2}}, "the_parted_bond_in_the_product": "H–H 2.20 Å, order 0.00", "reaction_enthalpy_at_298_K_kJ_mol": {"ωB97M-V": -175.8, "PW6B95-D3(BJ)": -145.2, "PBE0-D3(BJ)": -164.7, "r²SCAN-D4": -164.3, "range": "30.6 kJ/mol, 19% of their mean size", "signs": "agree"}, "of_which_zero_point_kJ_mol": 15.7, "reaction_entropy_at_298_K_J_mol_K": -126.7, "ωB97M-V_reaction_free_energy_at_1_bar_kJ_mol": {"100 °C": -128.3, "200 °C": -115.1, "300 °C": -101.8, "400 °C": -88.4}, "paths": [{"whole_spin": "singlet", "tries": 64, "path": "The lowest found. A lower one may exist.", "stages": [{"repeated": "So it was repeated in ωB97X-V, which gave any structure and vibrations here.", "no_barrier": "On the potential the free reactants can fall together into the product with no barrier. ωB97X-V single points at 26 places on that approach, from +26 to -184 kJ/mol over those molecules in their lowest spins (with the zero of the first run), show none over 4 kJ/mol, though one between two of them wouldn't show, and that functional and basis tend to bind more than ωB97M-V does."}]}], "rates": {"no_saddle": "The methods enter only by the reaction's free energy, so their agreement says nothing of the rate's error.", "°C": [100, 200, 300, 400], "log10_rate_constant_cm3_per_molecule_and_s": {"hard spheres": [-8.8, -8.8, -8.7, -8.7]}, "ωB97M-V_log10_chance_per_collision": [0.0, 0.0, 0.0, 0.0], "ωB97M-V_limited_at_300_°C_by": "the reactants' meeting, so this is only a ceiling, and the need to line up can make the real rate far lower"}, "doubts": ["A single product has to lose its energy in collisions, so at a reactor's low pressure the rate can be far lower, or the product may fall apart in another way."], "run_times": ["search over shapes, conformers and spins, with the learned potential OrbMol-v2, 3 runs (2 to 19 atoms): 12 to 60 s each on 4 vCPUs (Intel Xeon).", "ωB97X-D3(BJ) relaxations and vibrations, and single points in four functionals, in PySCF, 2 runs (17 to 19 atoms): 6,069 to 16,957 s each on 32 vCPUs (AMD EPYC).", "ωB97X-D3(BJ) relaxations and vibrations, and single points in four functionals, in PySCF (2 atoms): 8 s on 4 vCPUs (AMD EPYC).", "search for a reaction's path, with the learned potential OrbMol-v2 (19 atoms): 583 s on 16 vCPUs (AMD EPYC).", "ωB97X-D3(BJ) single points along a path, and a saddle search from its top, in PySCF (19 atoms): 19,727 s on 32 vCPUs (AMD EPYC).", "ωB97X-V single points along a path, in PySCF (19 atoms): 4,847 s on 32 vCPUs (AMD EPYC)."]}